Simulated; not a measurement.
{"formula": "ScZrIr", "space_group": "Pnma", "property": "plasma frequency and Fermi velocity", "method": {"name": "r²SCAN", "program": "The DFT code and BoltzTraP2 26.3.1", "known_error": "In our tests on 28 metals, its plasma frequencies missed the measured ones by 13% in the median and were mostly too high, most of all in the magnets Fe and FeSn, at 1.7 and 2.6 times the measured."}, "notes": ["BoltzTraP2 interpolated the bands from 990 irreducible k-points. The sums over the Fermi surface are at 300 K, without spin–orbit coupling. The plasma frequency is Drude's, unscreened. All electrons are taken to have one mean free path λ, which isn't calculated. Correlations that make electrons heavier are left out."], "structure": {"cell": {"a": 6.681, "b": 4.521, "c": 8.082}, "sites": [["Sc", "4c", 0.0096, 0.25, 0.1753], ["Zr", "4c", 0.149, 0.25, 0.5821], ["Ir", "4c", 0.2526, 0.25, 0.9142]], "relaxed_in": "r²SCAN", "starting_structure": "a guess, made by putting other elements into another crystal's structure, and relaxing or resizing it with learned potentials"}, "values": {"plasma_frequency_eV": 2.83, "rms_fermi_velocity_1e5_m_per_s": 2.64, "resistivity_times_mean_free_path_1e-16_ohm_m2": 17.4, "lowest_plasma_frequency_eV": 2.28, "highest_plasma_frequency_eV": 3.57, "resistivity_times_mean_free_path_along_best_axis_1e-16_ohm_m2": 11.4, "resistivity_times_mean_free_path_along_worst_axis_1e-16_ohm_m2": 23.6}, "ground_state": {"method": "r²SCAN", "program": "dft", "energy_above_hull_meV_per_atom": 0, "magnetic_order": "none"}, "notes_on_the_results": {"notes": ["The plasma frequency is 3.57 eV along b, 2.47 along c and 2.28 along a, with a root mean square of 2.83. On their own k-mesh, these sums have 0.90 states per eV and atom at the Fermi level.", "The resistivity times λ is 11.4 × 10⁻¹⁶ Ω m² along b, 23.6 along a and 23.6 along c, with a harmonic mean of 17.4."]}, "run_times": {"this_property": ["r²SCAN single point with band energies, 7 runs (12 atoms, 200 k-points): from 11 s (bands at 60 k-points) to 36 s (bands at 990 k-points) on 16 vCPUs (AMD EPYC), summing to 2.5 min.", "BoltzTraP2, band interpolation and Boltzmann transport, 4 runs (12 atoms, 8 bands): from 3 s (60 irreducible k-points) to 7 s (990 irreducible k-points) on 4 vCPUs (AMD EPYC), summing to 17 s.", "Together these used 42 vCPU-minutes."]}}